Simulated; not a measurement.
{"formula": "BaPtCl6", "space_group": "C2/c", "property": "Bader charges", "method": {"name": "r²SCAN+rVV10, with Bader's analysis of the density", "program": "our DFT code", "known_error": "In our tests on over 100 crystals, our DFT code's and VASP's mean charges of an element differed by 0.01 e in the median, and by about 0.3 e at most, in perchlorates, where our DFT code's match a calculation with all the electrons."}, "notes": ["A Bader charge is not an oxidation state: in a salt it's usually smaller, and in an alloy it also counts how the atoms share the space.", "Our own script averages the atoms' charges, and gives any maximum of the density on a bond between two like atoms of a non-metal or metalloid to those atoms.", "The values leave out spin–orbit coupling.", "The remaining notes are on the crystal's structure and ground state.", "In our tests on compounds of Rh, Ir, Pd, Pt or Au with oxygen or a halogen, the gap in r²SCAN+rVV10 was typically 30 to 50% narrower than HSE06's, which may itself be too wide."], "values": {"mean_charges_e": {"Ba": 1.63, "Pt": 1.06, "Cl": -0.45}, "mean_basin_volumes_Å3": {"Ba": 25.4, "Pt": 14.2, "Cl": 28.5}}, "structure": {"cell": {"a": 9.588, "b": 8.689, "c": 10.304, "beta": 91.22}, "sites": [["Ba", "4e", 0, 0.5278, 0.25], ["Pt", "4c", 0.25, 0.25, 0], ["Cl", "8f", 0.0179, 0.1943, 0.9463], ["Cl", "8f", 0.1977, 0.4883, 0.5032], ["Cl", "8f", 0.2023, 0.2273, 0.2206]], "relaxed_in": "r²SCAN+rVV10", "starting_structure": "a guess, made by putting other elements into another crystal's structure, and relaxing or resizing it with learned potentials"}, "ground_state": {"method": "r²SCAN+rVV10", "program": "our DFT code", "energy_above_hull_meV_per_atom": 0, "magnetic_order": "none"}, "notes_on_the_results": {"notes": ["The remaining notes are on the crystal's structure and ground state.", "An estimate puts this formula's other structure higher. It rests on a stored DFT result in our DFT code's r²SCAN+D3, shifted by a fit to the scale of our DFT code's r²SCAN+rVV10. Only the shift depends on a structure that a learned potential relaxed."]}, "run_times": {"this_property": ["Our DFT code, r²SCAN+rVV10 single point with Bader charges (16 atoms, 96 k-points): 18 s on 16 vCPUs (Intel Xeon)."]}}